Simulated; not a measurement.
{"series": "Cu clusters on Cu(111)", "what_changes": "the number of atoms", "about": "These values are gathered from the members' own records, and the series may have further members that aren't given here. A pair of members is compared in the methods that have both. The methods disagree on it if two put it in opposite orders, each by more than any stated margin, and it's otherwise too close to tell if one is within that margin. Signs are counted likewise. A percentage is null where the mean size is within the margin. Agreement between methods doesn't show that they're right.", "quantities": [{"quantity": "binding of the last atom, against a lone adatom, in eV", "methods_and_checks": ["Slab DFT in our DFT code, on the lowest flat and heaped clusters that a search with learned potentials and DFT found. Each semilocal method relaxed those, and any hybrid's or VASP's values are single points. A positive binding is a gain. One that breaks or much stretches a bond of the slab counts as reacted, and is used only where no other was found, or where most clusters react. A cluster is heaped if an atom sits on top of others, or stands over 1.2 Å above one and clearly further from the slab, so an upright one counts. Any other is called flat, and can be tilted, puckered or even three-dimensional. Either may be a saddle. This method missed our own marks against measurements. In r²SCAN+rVV10, dimers' binding on metals had a median error of 47% (0.09 eV; always guessing the measured median gives 34%), too strong in 6 of 14, with the right sign in 10 of 11 changes over 0.1 eV. Lone atoms' binding, nearly all on metals, had a median error of 26% (0.53 eV; always guessing the measured median gives 15%), too strong in 21 of 26, with the right sign in 48 of 62 changes over 0.1 eV. Whether the flat cluster of six is the lower gave the observed wetting in 50 of 59 pairs, and wrongly said 'wets' in 9 and 'does not wet' in 0, while guessing that metals alone are wetted gets 50. No nitride, silica or passivated face was among these. The search can miss a form's lowest cluster, and the slab, its mesh or a sheet's cell can be too small. A search of twice the effort from another seed, on 25 random pairs whose surface mostly stays intact, ended over 0.1 eV lower for 8 of 129 structures and as much higher for 1 (by at most 1.2 eV, or 11% of that one's binding against free atoms). It found 6 forms that the first hadn't, and missed 3. With a denser mesh (and a metal one layer thicker) or a wider sheet, the binding per atom of 12 clusters of four against free atoms moved by at most 0.09 eV (2%). Heaped less flat moved by at most 0.11 eV (10% of its mean size), but for one case whose new search missed the lowest heap, by 2.0 eV."], "members": [{"member": "2 atoms", "r²SCAN+rVV10": 0.23, "RPBE": 0.14, "PBEsol": 0.24}, {"member": "3 atoms", "r²SCAN+rVV10": 0.46, "RPBE": 0.3, "PBEsol": 0.48}, {"member": "4 atoms", "r²SCAN+rVV10": 0.55, "RPBE": 0.41, "PBEsol": 0.58}, {"member": "5 atoms", "r²SCAN+rVV10": 0.63, "RPBE": 0.46, "PBEsol": 0.65}, {"member": "6 atoms", "r²SCAN+rVV10": 0.67, "RPBE": 0.48, "PBEsol": 0.67}], "agreement": {"margin": 0.05, "all methods": {"on_each_member's_sign": {"agree": 5, "disagree": 0}, "on_each_pair's_order": {"agree": 8, "disagree": 0, "too_close_to_tell": 2}}, "RPBE against r²SCAN+rVV10": {"on_each_member's_sign": {"agree": 5, "disagree": 0}, "on_each_pair's_order": {"agree": 8, "disagree": 0, "too_close_to_tell": 2}, "mean_difference": -0.15, "mean_absolute_difference_as_percent_of_the_mean_size": 29.5, "mean_absolute_difference_in_changes_between_members_as_percent_of_their_mean_size": 21.9}, "PBEsol against r²SCAN+rVV10": {"on_each_member's_sign": {"agree": 5, "disagree": 0}, "on_each_pair's_order": {"agree": 9, "disagree": 0, "too_close_to_tell": 1}, "mean_difference": 0.016, "mean_absolute_difference_as_percent_of_the_mean_size": 3.1, "mean_absolute_difference_in_changes_between_members_as_percent_of_their_mean_size": 6.7}}}, {"quantity": "energy per atom over the bulk metal, in eV", "methods_and_checks": ["Slab DFT in our DFT code, on the lowest flat and heaped clusters that a search with learned potentials and DFT found. Each semilocal method relaxed those, and any hybrid's or VASP's values are single points. A positive binding is a gain. One that breaks or much stretches a bond of the slab counts as reacted, and is used only where no other was found, or where most clusters react. A cluster is heaped if an atom sits on top of others, or stands over 1.2 Å above one and clearly further from the slab, so an upright one counts. Any other is called flat, and can be tilted, puckered or even three-dimensional. Either may be a saddle. This method missed our own marks against measurements. In r²SCAN+rVV10, dimers' binding on metals had a median error of 47% (0.09 eV; always guessing the measured median gives 34%), too strong in 6 of 14, with the right sign in 10 of 11 changes over 0.1 eV. Lone atoms' binding, nearly all on metals, had a median error of 26% (0.53 eV; always guessing the measured median gives 15%), too strong in 21 of 26, with the right sign in 48 of 62 changes over 0.1 eV. Whether the flat cluster of six is the lower gave the observed wetting in 50 of 59 pairs, and wrongly said 'wets' in 9 and 'does not wet' in 0, while guessing that metals alone are wetted gets 50. No nitride, silica or passivated face was among these. The search can miss a form's lowest cluster, and the slab, its mesh or a sheet's cell can be too small. A search of twice the effort from another seed, on 25 random pairs whose surface mostly stays intact, ended over 0.1 eV lower for 8 of 129 structures and as much higher for 1 (by at most 1.2 eV, or 11% of that one's binding against free atoms). It found 6 forms that the first hadn't, and missed 3. With a denser mesh (and a metal one layer thicker) or a wider sheet, the binding per atom of 12 clusters of four against free atoms moved by at most 0.09 eV (2%). Heaped less flat moved by at most 0.11 eV (10% of its mean size), but for one case whose new search missed the lowest heap, by 2.0 eV."], "members": [{"member": "2 atoms", "r²SCAN+rVV10": 0.83, "RPBE": 0.63, "PBEsol": 0.84}, {"member": "3 atoms", "r²SCAN+rVV10": 0.72, "RPBE": 0.55, "PBEsol": 0.72}, {"member": "4 atoms", "r²SCAN+rVV10": 0.64, "RPBE": 0.49, "PBEsol": 0.63}, {"member": "5 atoms", "r²SCAN+rVV10": 0.57, "RPBE": 0.44, "PBEsol": 0.57}, {"member": "6 atoms", "r²SCAN+rVV10": 0.53, "RPBE": 0.4, "PBEsol": 0.52}], "agreement": {"margin": 0.04, "all methods": {"on_each_member's_sign": {"agree": 5, "disagree": 0}, "on_each_pair's_order": {"agree": 9, "disagree": 0, "too_close_to_tell": 1}}, "RPBE against r²SCAN+rVV10": {"on_each_member's_sign": {"agree": 5, "disagree": 0}, "on_each_pair's_order": {"agree": 9, "disagree": 0, "too_close_to_tell": 1}, "mean_difference": -0.156, "mean_absolute_difference_as_percent_of_the_mean_size": 23.7, "mean_absolute_difference_in_changes_between_members_as_percent_of_their_mean_size": 24.0}, "PBEsol against r²SCAN+rVV10": {"on_each_member's_sign": {"agree": 5, "disagree": 0}, "on_each_pair's_order": {"agree": 9, "disagree": 0, "too_close_to_tell": 1}, "mean_difference": -0.002, "mean_absolute_difference_as_percent_of_the_mean_size": 0.9, "mean_absolute_difference_in_changes_between_members_as_percent_of_their_mean_size": 6.7}}}, {"quantity": "heaped less flat, for the whole cluster (positive if flat is lower), in eV", "methods_and_checks": ["Slab DFT in our DFT code, on the lowest flat and heaped clusters that a search with learned potentials and DFT found. Each semilocal method relaxed those, and any hybrid's or VASP's values are single points. A positive binding is a gain. One that breaks or much stretches a bond of the slab counts as reacted, and is used only where no other was found, or where most clusters react. A cluster is heaped if an atom sits on top of others, or stands over 1.2 Å above one and clearly further from the slab, so an upright one counts. Any other is called flat, and can be tilted, puckered or even three-dimensional. Either may be a saddle. This method missed our own marks against measurements. In r²SCAN+rVV10, dimers' binding on metals had a median error of 47% (0.09 eV; always guessing the measured median gives 34%), too strong in 6 of 14, with the right sign in 10 of 11 changes over 0.1 eV. Lone atoms' binding, nearly all on metals, had a median error of 26% (0.53 eV; always guessing the measured median gives 15%), too strong in 21 of 26, with the right sign in 48 of 62 changes over 0.1 eV. Whether the flat cluster of six is the lower gave the observed wetting in 50 of 59 pairs, and wrongly said 'wets' in 9 and 'does not wet' in 0, while guessing that metals alone are wetted gets 50. No nitride, silica or passivated face was among these. The search can miss a form's lowest cluster, and the slab, its mesh or a sheet's cell can be too small. A search of twice the effort from another seed, on 25 random pairs whose surface mostly stays intact, ended over 0.1 eV lower for 8 of 129 structures and as much higher for 1 (by at most 1.2 eV, or 11% of that one's binding against free atoms). It found 6 forms that the first hadn't, and missed 3. With a denser mesh (and a metal one layer thicker) or a wider sheet, the binding per atom of 12 clusters of four against free atoms moved by at most 0.09 eV (2%). Heaped less flat moved by at most 0.11 eV (10% of its mean size), but for one case whose new search missed the lowest heap, by 2.0 eV."], "members": [{"member": "3 atoms", "r²SCAN+rVV10": 1.18, "RPBE": 0.71, "PBEsol": 1.12}, {"member": "4 atoms", "r²SCAN+rVV10": 0.76, "RPBE": 0.43, "PBEsol": 0.72}, {"member": "5 atoms", "r²SCAN+rVV10": 0.59, "RPBE": 0.34, "PBEsol": 0.55}, {"member": "6 atoms", "r²SCAN+rVV10": 0.43, "RPBE": 0.29, "PBEsol": 0.4}], "agreement": {"margin": 0.05, "all methods": {"on_each_member's_sign": {"agree": 4, "disagree": 0}, "on_each_pair's_order": {"agree": 5, "disagree": 0, "too_close_to_tell": 1}}, "RPBE against r²SCAN+rVV10": {"on_each_member's_sign": {"agree": 4, "disagree": 0}, "on_each_pair's_order": {"agree": 5, "disagree": 0, "too_close_to_tell": 1}, "mean_difference": -0.297, "mean_absolute_difference_as_percent_of_the_mean_size": 40.2, "mean_absolute_difference_in_changes_between_members_as_percent_of_their_mean_size": 44.2}, "PBEsol against r²SCAN+rVV10": {"on_each_member's_sign": {"agree": 4, "disagree": 0}, "on_each_pair's_order": {"agree": 6, "disagree": 0}, "mean_difference": -0.0425, "mean_absolute_difference_as_percent_of_the_mean_size": 5.7, "mean_absolute_difference_in_changes_between_members_as_percent_of_their_mean_size": 3.7}}}]}